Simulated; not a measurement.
{"property": "nucleation of a metal on a surface: a small cluster, flat against heaped", "metal": "Bi", "atoms": 2, "substrate": "monolayer MoS₂", "series": ["Bi clusters on monolayer MoS₂, by the number of atoms", "Clusters of 2 atoms on monolayer MoS₂, by the metal", "Clusters of 2 Bi atoms, by the substrate"], "slab": "It's one free-standing layer. Its cell has 48 atoms.", "method": "Plane-wave PAW DFT, with a dipole correction, a 2×2 k-mesh and 0.03 eV of Gaussian smearing, from which the energies are extrapolated to none. r²SCAN+rVV10 (cutoff 450 eV) chose the structures. PBEsol (420 eV) and rev-vdW-DF2 (420 eV) relaxed those again wherever they give a value, with no wider search. Each of these has its own lattice constant. HSE06+D3(BJ) (420 eV) gives single points on r²SCAN+rVV10's structures. In the DFT code each final energy had a search for lower electronic states with collinear spins, which doesn't try every magnetic order. There is no spin–orbit, zero-point or thermal term, and no vibrations were calculated. The free atom is in each method's lowest state, which needn't be the real atom's.", "search": "The learned potentials PET-MAD-S v1.6.0 and PET-OMat-S v1.0.0 (with D3) and a third one relaxed 350 random, grown and altered starts, and any that split or came within 4.3 Å of its periodic image was dropped. r²SCAN+rVV10 at 450 eV on a 1×1 k-mesh shifted off Γ began to relax 10 of their low structures, and went on with 5, of which 3 had the full settings. A potential also chose some of the relaxations' steps, but every structure here ends on DFT's own forces (at most 0.06 eV/Å, or 0.08 in the other relaxed methods).", "definitions": "A cluster is heaped if an atom sits on top of others, or stands over 1.2 Å above one and clearly further from the slab, so an upright one counts. Any other is called flat, and can be tilted, puckered or even three-dimensional. Either may be a saddle. One under which a bond of the slab has parted counts apart, as reacted. Reactions, alloying and defects weren't searched for. But for their difference, the energies are of the lower of flat and heaped, and a positive binding is a gain.", "known_errors": "This method missed our own marks against measurements. In r²SCAN+rVV10, dimers' binding on metals had a median error of 47% (0.09 eV; always guessing the measured median gives 34%), too strong in 6 of 14, with the right sign in 10 of 11 changes over 0.1 eV. Lone atoms' binding, nearly all on metals, had a median error of 26% (0.53 eV; always guessing the measured median gives 15%), too strong in 21 of 26, with the right sign in 48 of 62 changes over 0.1 eV. Whether the flat cluster of six is the lower gave the observed wetting in 50 of 59 pairs, and wrongly said 'wets' in 9 and 'does not wet' in 0, while guessing that metals alone are wetted gets 50. No nitride, silica or passivated face was among these. A search of twice the effort from another seed, on 25 random pairs of this sort, ended over 0.1 eV lower for 8 of 129 structures and as much higher for 1 (by at most 1.2 eV, or 11% of that one's binding against free atoms). It found 6 forms that the first hadn't, and missed 3. With a denser mesh (and a metal one layer thicker) or a wider sheet, the binding per atom of 12 clusters of four against free atoms moved by at most 0.09 eV (2%). Heaped less flat moved by at most 0.11 eV (10% of its mean size), but for one case whose new search missed the lowest heap, by 2.0 eV.", "energies_eV": {"binding per atom, against lone adatoms": {"r²SCAN+rVV10": 1.01, "PBEsol": 1.32, "rev-vdW-DF2": 1.28, "HSE06+D3(BJ)": 1.04}, "binding of the last atom, against a lone adatom": {"r²SCAN+rVV10": 2.02, "PBEsol": 2.64, "rev-vdW-DF2": 2.57, "HSE06+D3(BJ)": 2.08}, "binding per atom, against free atoms": {"r²SCAN+rVV10": 1.33, "PBEsol": 1.65, "rev-vdW-DF2": 1.7, "HSE06+D3(BJ)": 1.59}}, "agreement_on_the_sign": {"binding per atom, against lone adatoms": "all 4 methods agree"}, "forms_not_found": {"heaped": "Of the heaped structures that r²SCAN+rVV10 followed, 1 became flat."}, "structures_in_r²SCAN+rVV10": {"surface_cell_ang": [[12.69, 0.0], [6.34, 10.99]], "flat": {"shape": "a line", "raised_atoms": 0, "distances_between_neighbours_ang": [2.68], "each_atom's_nearest_in_the_slab_ang": ["S 3.48", "S 3.62"], "heights_over_the_clean_slab's_highest_atom_but_H_ang": [3.39, 3.25], "largest_move_of_a_slab_atom_but_H_ang": 0.01, "bader_charge_e": 0.16, "atoms'_Hirshfeld_moments_muB": [-0.8, 0.8], "moment_of_the_cell_muB": 0.0, "highest_filled_and_lowest_empty_level_on_the_mesh_from_the_vacuum_eV": [-5.37, -4.07], "binding_within_the_cluster_lifted_off_and_frozen_eV": 2.24, "binding_of_that_frozen_cluster_to_the_slab_eV": 0.43, "distance_to_its_periodic_image_ang": 10.1, "atoms_from_its_middle_ang": ["Bi -0.34 -1.30 0.07", "Bi 0.34 1.30 -0.07"], "nearest_slab_atoms_ang": ["S 0.32 -1.74 -3.32", "S 1.91 1.02 -3.31", "S -1.27 1.02 -3.32"]}}, "states_in_HSE06+D3(BJ)": {"flat": {"moment_of_the_cell_muB": 0.0, "highest_filled_and_lowest_empty_level_on_the_mesh_from_the_vacuum_eV": [-5.48, -3.9]}, "clean slab": {"band_edges_from_the_vacuum_on_a_3x3_mesh_through_Gamma_eV": [-6.38, -4.23]}}, "lone_adatom": {"binding_against_the_free_atom_eV": {"r²SCAN+rVV10": 0.32, "PBEsol": 0.33, "rev-vdW-DF2": 0.42, "HSE06+D3(BJ)": 0.55}, "in_r²SCAN+rVV10": {"each_atom's_nearest_in_the_slab_ang": ["S 3.49"], "heights_over_the_clean_slab's_highest_atom_but_H_ang": [2.97], "largest_move_of_a_slab_atom_but_H_ang": 0.01, "bader_charge_e": 0.16, "atoms'_Hirshfeld_moments_muB": [2.6], "moment_of_the_cell_muB": 3.0, "highest_filled_and_lowest_empty_level_on_the_mesh_from_the_vacuum_eV": [-5.26, -4.05]}}, "free_atom's_unpaired_electrons": {"r²SCAN+rVV10": 3.0, "PBEsol": 3.0, "rev-vdW-DF2": 3.0, "HSE06+D3(BJ)": 3.0}, "clean_slab_in_r²SCAN+rVV10": {"band_edges_from_the_vacuum_on_a_3x3_mesh_through_Gamma_eV": [-6.16, -4.39]}, "run_times": ["relaxations with a learned potential, and not DFT, 6 runs (49 to 50 atoms): 1 to 8 s each on one shared H100.", "search for a cluster's structures on the learned potential PET-MAD-S v1.6.0, 2 runs (49 to 50 atoms): 50 to 126 s each on 8 vCPUs (Intel Xeon).", "search for a cluster's structures on the learned potential PET-OMat-S v1.0.0, 2 runs (49 to 50 atoms): 45 to 176 s each on 8 vCPUs (Intel Xeon).", "r²SCAN+rVV10 points of a first look at a cluster, in the DFT code, 4 runs (49 to 50 atoms): 94 to 304 s each on 8 vCPUs (AMD EPYC, Intel Xeon).", "r²SCAN+rVV10 points of a first look at a cluster (first steps chosen on PET-MAD-S v1.6.0, corrected to them), in the DFT code, 5 runs (49 to 50 atoms): 120 to 352 s each on 8 vCPUs (AMD EPYC, AMD EPYC 9755, Intel Xeon).", "r²SCAN+rVV10 points of a first look at a cluster (first steps chosen on PET-OMat-S v1.0.0, corrected to them), in the DFT code, 5 runs (49 to 50 atoms): 140 to 246 s each on 8 vCPUs (AMD EPYC, AMD EPYC 9755, Intel Xeon).", "r²SCAN+rVV10 points that relax a cluster, in the DFT code, 2 runs (50 atoms): 205 to 227 s each on 8 vCPUs (AMD EPYC 9755).", "r²SCAN+rVV10 points that relax a cluster (first steps chosen on PET-MAD-S v1.6.0, corrected to them), in the DFT code, 4 runs (49 to 50 atoms): 105 to 315 s each on 8 vCPUs (AMD EPYC 9755, Intel Xeon).", "r²SCAN+rVV10 points that relax a cluster, with the search for lower states, in the DFT code, 2 runs (49 to 50 atoms): 296 to 357 s each on 16 vCPUs (Intel Xeon).", "r²SCAN+rVV10 points that relax a cluster, with the search for lower states (first steps chosen on PET-OMat-S v1.0.0, corrected to them), in the DFT code (50 atoms): 250 s on 16 vCPUs (AMD EPYC).", "r²SCAN+rVV10 points that relax a cluster, with the search for lower states (first steps chosen on PET-MAD-S v1.6.0, corrected to them), in the DFT code (50 atoms): 709 s on 16 vCPUs (AMD EPYC).", "PBEsol points that relax a cluster, with the search for lower states, in the DFT code, 2 runs (49 to 50 atoms): 87 to 143 s each on 16 vCPUs (AMD EPYC, Intel Xeon).", "rev-vdW-DF2 points that relax a cluster, with the search for lower states, in the DFT code, 2 runs (49 to 50 atoms): 140 to 178 s each on 16 vCPUs (Intel Xeon).", "HSE06+D3(BJ) single point of a cluster on its slab, with the search for lower states, in the DFT code, 2 runs (49 to 50 atoms): 695 to 1,281 s each on 32 vCPUs (AMD EPYC 9755).", "r²SCAN+rVV10 single points of a cluster lifted off its slab, with the search for lower states, in the DFT code (2 atoms): 109 s on 8 vCPUs (AMD EPYC 9755).", "r²SCAN+rVV10 scan of a sheet's lattice constant in the DFT code (3 atoms): 13 s on 8 vCPUs (AMD EPYC).", "r²SCAN+rVV10 relaxation of a clean slab (48 atoms): 125 s on 16 vCPUs (AMD EPYC).", "test of whether clusters break a slab's bonds, on the learned potential PET-MAD-S v1.6.0 (52 atoms): 59 s on 4 vCPUs (Intel Xeon).", "test of whether clusters break a slab's bonds, on the learned potential PET-OMat-S v1.0.0 (52 atoms): 69 s on 4 vCPUs (Intel Xeon).", "drawing of a cluster's random starts, 14 runs (49 to 54 atoms): 1 to 3 s each on 4 vCPUs (AMD EPYC, Intel Xeon).", "PBEsol scan of a sheet's lattice constant in the DFT code (3 atoms): 12 s on 8 vCPUs (AMD EPYC).", "PBEsol relaxation of a clean slab, 2 runs (48 atoms): 7 to 36 s each on 16 vCPUs (AMD EPYC).", "rev-vdW-DF2 scan of a sheet's lattice constant in the DFT code (3 atoms): 16 s on 8 vCPUs (AMD EPYC).", "rev-vdW-DF2 relaxation of a clean slab, 2 runs (48 atoms): 13 to 48 s each on 16 vCPUs (AMD EPYC).", "r²SCAN+rVV10 single point of a clean slab, with the search for lower states, in the DFT code (48 atoms): 108 s on 16 vCPUs (AMD EPYC).", "r²SCAN+rVV10 states of a free atom in the DFT code (1 atoms): 44 s on 8 vCPUs (AMD EPYC).", "r²SCAN+rVV10 single point of a clean slab, for its band edges, in the DFT code (48 atoms): 11 s on one H200.", "PBEsol single point of a clean slab, with the search for lower states, in the DFT code (48 atoms): 35 s on 16 vCPUs (AMD EPYC).", "PBEsol states of a free atom in the DFT code (1 atoms): 13 s on 8 vCPUs (AMD EPYC).", "rev-vdW-DF2 single point of a clean slab, with the search for lower states, in the DFT code (48 atoms): 43 s on 16 vCPUs (AMD EPYC).", "rev-vdW-DF2 states of a free atom in the DFT code (1 atoms): 22 s on 8 vCPUs (AMD EPYC).", "HSE06+D3(BJ) single point of a clean slab, with the search for lower states, in the DFT code (48 atoms): 298 s on 32 vCPUs (AMD EPYC).", "HSE06+D3(BJ) states of a free atom in the DFT code (1 atoms): 27 s on 8 vCPUs (AMD EPYC).", "HSE06+D3(BJ) single point of a clean slab, for its band edges, in the DFT code (48 atoms): 9 s on one H200."]}